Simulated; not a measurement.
{"material": "Fm-3m LiF(100) on Fm-3m AgCl(100)", "family": "junctions of semiconductors and insulators", "design": {"substrate": "AgCl", "film": "LiF", "fit": 1}, "method": "One abrupt interface between two stoichiometric slabs in vacuum, at 0 K, with the film strained to the substrate. Indices are on the axes of each space group's standard setting. Each crystal was relaxed beforehand in r²SCAN+rVV10 in VASP. The learned potential PET-MAD ranked its faces and endings, and with D3 chose the arrangement, and but for magnetic metals and some other magnets set the film's thinning and inner displacements and each slab's far face, which DFT holds as they are. r²SCAN+rVV10 in our DFT code (PAW, 480 eV, dipole correction) relaxed up to 6 Å on each side of the interface, and the same atoms of each slab alone, for up to three pairs of endings. The values are those of the pair with the highest work of separation less the cost of its two cuts, which is the potential's less what the bare slabs gain in DFT. Band edges are those of the unstrained bulk crystals in HSE06, plus any spin–orbit shift from r²SCAN in VASP, lined up by the atoms' potentials in each slab's middle, and followed to the interface along any field there.", "check_against_measurements": {"summary": "The valence offsets were compared with published measurements on 103 pairs, whatever face was measured, and the conduction offsets on 40, many of them derived from measured gaps. They were 0.91 and 0.93 eV off (root mean square). Half of the valence offsets were within 0.38 eV, but 19 missed by over 1 eV, and the worst by 3.9 eV. Sorted afterwards, those with a face that is said to be made neutral by a partly filled plane, or with a warning of a field, did no better than predicting no change, and those with a gap of over 6 eV were about 1.2 eV off. The work and the dipole are unchecked. About a fifth of the library was added after this comparison: most of its magnets, ordered alloys and semimetals, every crystal of over 24 atoms, and those with Pr, Nd or a noble gas.", "properties": {"valence offset": {"bar": "missed, with a mean error in a change of 0.92 eV, against a bar of 0.35 and 1.76 for predicting no change", "least_change_taken_as_resolved": "0.95 eV"}, "conduction offset": {"bar": "missed, with a mean error in a change of 0.70 eV, against a bar of 0.35 and 1.42 for predicting no change", "least_change_taken_as_resolved": "0.95 eV"}}}, "known_limit": "Our DFT code often warns that a k-mesh, which is shifted off Γ, lacks the crystal's symmetry. For 107 bulk crystals with that warning, the HSE06 gaps were within 0.1 eV of VASP's. Its effect on the slabs is untested.", "warnings": ["Nothing tests how far the two crystals would react in time, or whether this interface could be grown. Other faces, endings or oxygen contents can give very different values."], "substrate": {"formula": "AgCl", "space_group": "Fm-3m", "lattice_lengths_A": [5.502, 5.502, 5.502], "face": "(100)", "cells_in_the_ending": 1, "outer_planes_before_relaxing": "AgCl, AgCl at 2.8 Å", "on_the_relaxed_bare_face": "each element's outermost atom lies at a depth of 0.0 Å for Cl and 0.4 Å for Ag", "hse06_gap_eV": 2.36, "r2scan_rvv10_gap_without_spin_orbit_coupling_eV": 1.42, "spin_orbit_coupling_included": true, "bare_ionisation_energy_eV": 6.35, "bare_electron_affinity_eV": 3.99}, "film": {"formula": "LiF", "space_group": "Fm-3m", "lattice_lengths_A": [3.966, 3.966, 3.966], "face": "(100)", "cells_in_the_ending": 1, "outer_planes_before_relaxing": "LiF, LiF at 2.0 Å", "on_the_relaxed_bare_face": "each element's outermost atom lies at a depth of 0.0 Å for F and 0.1 Å for Li", "note": "The lattice lengths are the unstrained crystal's, and the bare levels the strained film's.", "hse06_gap_eV": 11.85, "r2scan_rvv10_gap_without_spin_orbit_coupling_eV": 10.43, "spin_orbit_coupling_included": false, "bare_ionisation_energy_eV": 9.31, "bare_electron_affinity_eV": -2.54}, "fit": "2 cells of LiF(100) on 1 of AgCl(100), with [010] along [011], in 15.1 Å² and 52 atoms; the film is strained by −1.9% and −1.9% in the plane and +1.6% along its normal", "values": {"valence_offset_eV": -3.79, "conduction_offset_eV": 5.7, "work_of_separation_J_per_m2": 0.33, "shortest_distance_across_A": 2.84, "interface_dipole_eV": -0.83, "alignment": "straddling (type I), with the lower conduction edge in AgCl and the higher valence edge in AgCl"}, "standard_errors": {}, "definitions": {"valence_offset_eV": "The film's valence edge less the substrate's.", "conduction_offset_eV": "The film's conduction edge less the substrate's.", "work_of_separation_J_per_m2": "The energy to part the interface into two relaxed slabs, with the film still strained.", "shortest_distance_across_A": "The shortest distance between an atom of the substrate and one of the film.", "interface_dipole_eV": "How far joining raises the film's levels against the substrate's, from where a common vacuum level puts them."}, "search": ["the learned potential PET-MAD, with D3's dispersion, relaxed 32 placings, and has a work of separation of 0.47 J/m² for this one", "AgCl ends, before relaxing and in one cell of its face, in AgCl, AgCl at 2.8 Å", "LiF ends, before relaxing and in one cell of its face, in LiF, LiF at 2.0 Å"], "other_endings": [], "bonding": "shortest distance across 2.84 Å (F–Ag, the film's atom first); contacts within 1.17 times their covalent radii and 0.7 Å of both atoms' shortest: none", "structure": {"cell_A": [[3.891, 0.0, 0.0], [0.0, 3.891, 0.0], [0.0, 0.0, 51.84]], "symbols": "Ag Cl Ag Cl Ag Cl Ag Cl Ag Cl Ag Cl Ag Cl Ag Cl Li F Li F Li F Li F Li F Li F Li F Li F Li F Li F Li F Li F Li F Li F Li F Li F Li F Li F", "substrate_atoms": 16, "positions_from_the_learned_potential_A": [[1.95, 1.97, 6.91], [0.01, 0.03, 6.7], [0.02, 0.02, 9.48], [1.97, 1.97, 9.61], [1.95, 1.95, 12.33], [0.0, 0.0, 12.33], [0.0, 0.0, 15.08], [1.95, 1.95, 15.08], [1.95, 1.95, 17.83], [0.0, 0.0, 17.83], [0.0, 0.0, 20.58], [1.95, 1.95, 20.58], [1.93, 1.9, 23.35], [3.88, 3.86, 23.32], [3.87, 3.85, 26.16], [1.94, 1.91, 26.06], [0.24, 1.59, 45.06], [0.24, 3.54, 45.14], [0.24, 3.54, 43.1], [0.24, 1.59, 43.09], [0.24, 1.59, 41.07], [0.24, 3.54, 41.07], [0.24, 3.54, 39.06], [0.24, 1.59, 39.06], [0.24, 1.59, 37.05], [0.24, 3.54, 37.05], [0.24, 3.54, 35.03], [0.24, 1.59, 35.03], [0.24, 1.59, 33.04], [0.24, 3.54, 33.01], [0.23, 3.54, 31.06], [0.23, 1.59, 30.99], [0.24, 1.6, 29.02], [0.22, 3.55, 28.78], [2.19, 3.54, 45.06], [2.19, 1.59, 45.14], [2.19, 1.59, 43.1], [2.18, 3.54, 43.09], [2.18, 3.54, 41.07], [2.18, 1.59, 41.07], [2.18, 1.59, 39.06], [2.18, 3.54, 39.06], [2.18, 3.54, 37.05], [2.18, 1.59, 37.05], [2.18, 1.59, 35.03], [2.18, 3.54, 35.03], [2.18, 3.54, 33.05], [2.18, 1.59, 33.01], [2.18, 1.58, 31.01], [2.18, 3.53, 30.98], [2.17, 3.53, 29.03], [2.18, 1.58, 29.05]], "relaxed_positions_A": [[1.95, 1.97, 6.91], [0.01, 0.03, 6.7], [0.02, 0.02, 9.48], [1.97, 1.97, 9.61], [1.95, 1.95, 12.33], [0.0, 0.0, 12.33], [0.0, 0.0, 15.08], [1.95, 1.95, 15.08], [1.95, 1.95, 17.83], [0.0, 0.0, 17.83], [0.0, 0.0, 20.58], [1.95, 1.95, 20.58], [1.93, 1.92, 23.33], [3.87, 3.87, 23.32], [3.87, 3.88, 26.06], [1.92, 1.94, 26.09], [0.24, 1.59, 45.09], [0.24, 3.54, 45.17], [0.24, 3.54, 43.13], [0.24, 1.59, 43.12], [0.24, 1.59, 41.11], [0.24, 3.54, 41.11], [0.24, 3.54, 39.09], [0.24, 1.59, 39.09], [0.24, 1.59, 37.08], [0.24, 3.54, 37.08], [0.24, 3.54, 35.06], [0.24, 1.59, 35.06], [0.24, 1.59, 33.04], [0.24, 3.54, 33.05], [0.24, 3.54, 31.04], [0.24, 1.59, 31.03], [0.24, 1.6, 29.02], [0.23, 3.54, 28.87], [2.19, 3.53, 45.09], [2.19, 1.59, 45.17], [2.19, 1.59, 43.13], [2.18, 3.54, 43.12], [2.18, 3.54, 41.11], [2.18, 1.59, 41.11], [2.18, 1.59, 39.09], [2.18, 3.54, 39.09], [2.18, 3.54, 37.08], [2.18, 1.59, 37.08], [2.18, 1.59, 35.06], [2.18, 3.54, 35.06], [2.18, 3.53, 33.05], [2.18, 1.59, 33.05], [2.18, 1.58, 31.02], [2.18, 3.53, 31.03], [2.18, 3.52, 29.02], [2.19, 1.58, 29.09]], "largest_force_eV_per_A": 0.016}, "run_times": ["structure search with the learned potential PET-MAD and D3 (52 atoms): 68 s on 16 vCPUs (AMD EPYC).", "r²SCAN+rVV10 potentials and edges of a bulk crystal in our DFT code, 2 runs (2 atoms): 4 to 7 s each on 16 vCPUs (AMD EPYC, Intel Xeon).", "HSE06 band edges of a bulk crystal in our DFT code, 2 runs (2 atoms): 4 to 9 s each on 16 vCPUs (AMD EPYC, Intel Xeon).", "r²SCAN+rVV10 relaxation of a slab in our DFT code, 3 runs (16 to 52 atoms): 16 to 110 s each on 16 vCPUs (AMD EPYC).", "r²SCAN+rVV10 single point of a slab in our DFT code, 3 runs (16 to 52 atoms): 10 to 84 s each on 16 vCPUs (AMD EPYC, Intel Xeon)."]}